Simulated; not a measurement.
{"series": "On bare α-Al₂O₃(0001), MF₄ hands one F to one Al atom, while the rest of it bonds to an O atom", "what_changes": "the central atom M", "about": "These values are gathered from the members' own records, and the series may have further members that aren't given here. A pair of members is compared in the methods that have both. The methods disagree on it if two put it in opposite orders, each by more than any stated margin, and it's otherwise too close to tell if one is within that margin. Signs are counted likewise. A percentage is null where the mean size is within the margin. Agreement between methods doesn't show that they're right.", "quantities": [{"quantity": "the barrier from the lowest earlier minimum on the surface to the saddle, in eV", "methods_and_checks": ["A model of a step in thermal atomic layer etching. Materials and reagents are varied systematically, so this pair needn't be a known or workable etch. A star marks what is bound to the surface. Each gas is the one written molecule, though some would condense or form dimers, as those of Al and Ga do strongly. Plane-wave PAW DFT on slabs in the DFT code, with no zero-point terms. A learned potential proposed the structures, r²SCAN+rVV10 converged them, and any other method is a single point on those. This sort of step hasn't been checked against measurements on surfaces. RPBE has no dispersion term, so can put a state that dispersion binds, as it does a large adsorbed molecule, far too high. The methods' agreement is therefore also counted without it. A search with twice the effort and another seed led DFT to a highest saddle or a product over 0.1 eV lower in 8 of 28 repeated cases (by up to 1.19 eV), and to another sort of outcome in 3. On bare oxides alone, it found a lower one in 4 of 7. Products in which the halogen has also taken the site of one of the surface's O weren't sought, so the series leave out the few that turned up. "], "agreement": {"margin": 0.03, "all methods but RPBE": {"on_each_pair's_order": {"agree": 3, "disagree": 0}}, "all methods": {"on_each_pair's_order": {"agree": 3, "disagree": 0}}, "HSE06-D3(BJ) against r²SCAN+rVV10": {"on_each_pair's_order": {"agree": 3, "disagree": 0}, "mean_difference": 0.0533, "mean_absolute_difference_as_percent_of_the_mean_size": 10.6}, "rev-vdW-DF2 against r²SCAN+rVV10": {"on_each_pair's_order": {"agree": 3, "disagree": 0}, "mean_difference": -0.07, "mean_absolute_difference_as_percent_of_the_mean_size": 9.3}, "ωB97M-V against r²SCAN+rVV10": {"on_each_pair's_order": {"agree": 1, "disagree": 0}, "mean_difference": -0.015, "mean_absolute_difference_as_percent_of_the_mean_size": 5.3}, "RPBE against r²SCAN+rVV10": {"on_each_pair's_order": {"agree": 3, "disagree": 0}, "mean_difference": -0.07, "mean_absolute_difference_as_percent_of_the_mean_size": 12.8}}}, {"quantity": "the largest rise on the whole way from the reactants to the products, any desorption included, in eV", "methods_and_checks": ["A model of a step in thermal atomic layer etching. Materials and reagents are varied systematically, so this pair needn't be a known or workable etch. A star marks what is bound to the surface. Each gas is the one written molecule, though some would condense or form dimers, as those of Al and Ga do strongly. Plane-wave PAW DFT on slabs in the DFT code, with no zero-point terms. A learned potential proposed the structures, r²SCAN+rVV10 converged them, and any other method is a single point on those. This sort of step hasn't been checked against measurements on surfaces. RPBE has no dispersion term, so can put a state that dispersion binds, as it does a large adsorbed molecule, far too high. The methods' agreement is therefore also counted without it. A search with twice the effort and another seed led DFT to a highest saddle or a product over 0.1 eV lower in 8 of 28 repeated cases (by up to 1.19 eV), and to another sort of outcome in 3. On bare oxides alone, it found a lower one in 4 of 7. Products in which the halogen has also taken the site of one of the surface's O weren't sought, so the series leave out the few that turned up. "], "agreement": {"margin": 0.03, "all methods but RPBE": {"on_each_pair's_order": {"agree": 3, "disagree": 0}}, "all methods": {"on_each_pair's_order": {"agree": 3, "disagree": 0}}, "HSE06-D3(BJ) against r²SCAN+rVV10": {"on_each_pair's_order": {"agree": 3, "disagree": 0}, "mean_difference": 0.0533, "mean_absolute_difference_as_percent_of_the_mean_size": 10.6}, "rev-vdW-DF2 against r²SCAN+rVV10": {"on_each_pair's_order": {"agree": 3, "disagree": 0}, "mean_difference": -0.07, "mean_absolute_difference_as_percent_of_the_mean_size": 9.3}, "ωB97M-V against r²SCAN+rVV10": {"on_each_pair's_order": {"agree": 1, "disagree": 0}, "mean_difference": -0.015, "mean_absolute_difference_as_percent_of_the_mean_size": 5.3}, "RPBE against r²SCAN+rVV10": {"on_each_pair's_order": {"agree": 3, "disagree": 0}, "mean_difference": -0.0267, "mean_absolute_difference_as_percent_of_the_mean_size": 18.6}}}, {"quantity": "the saddle's energy from the gas, in eV", "methods_and_checks": ["A model of a step in thermal atomic layer etching. Materials and reagents are varied systematically, so this pair needn't be a known or workable etch. A star marks what is bound to the surface. Each gas is the one written molecule, though some would condense or form dimers, as those of Al and Ga do strongly. Plane-wave PAW DFT on slabs in the DFT code, with no zero-point terms. A learned potential proposed the structures, r²SCAN+rVV10 converged them, and any other method is a single point on those. This sort of step hasn't been checked against measurements on surfaces. RPBE has no dispersion term, so can put a state that dispersion binds, as it does a large adsorbed molecule, far too high. The methods' agreement is therefore also counted without it. A search with twice the effort and another seed led DFT to a highest saddle or a product over 0.1 eV lower in 8 of 28 repeated cases (by up to 1.19 eV), and to another sort of outcome in 3. On bare oxides alone, it found a lower one in 4 of 7. Products in which the halogen has also taken the site of one of the surface's O weren't sought, so the series leave out the few that turned up. "], "agreement": {"margin": 0.03, "all methods but RPBE": {"on_each_pair's_order": {"agree": 3, "disagree": 0}}, "all methods": {"on_each_pair's_order": {"agree": 3, "disagree": 0}}, "HSE06-D3(BJ) against r²SCAN+rVV10": {"on_each_pair's_order": {"agree": 3, "disagree": 0}, "mean_difference": 0.193, "mean_absolute_difference_as_percent_of_the_mean_size": 7.7}, "rev-vdW-DF2 against r²SCAN+rVV10": {"on_each_pair's_order": {"agree": 3, "disagree": 0}, "mean_difference": 0.273, "mean_absolute_difference_as_percent_of_the_mean_size": 10.9}, "ωB97M-V against r²SCAN+rVV10": {"on_each_pair's_order": {"agree": 1, "disagree": 0}, "mean_difference": 0.12, "mean_absolute_difference_as_percent_of_the_mean_size": 3.8}, "RPBE against r²SCAN+rVV10": {"on_each_pair's_order": {"agree": 3, "disagree": 0}, "mean_difference": 1.1, "mean_absolute_difference_as_percent_of_the_mean_size": 43.8}}}, {"quantity": "the adsorption energy, in eV", "methods_and_checks": ["A model of a step in thermal atomic layer etching. Materials and reagents are varied systematically, so this pair needn't be a known or workable etch. A star marks what is bound to the surface. Each gas is the one written molecule, though some would condense or form dimers, as those of Al and Ga do strongly. Plane-wave PAW DFT on slabs in the DFT code, with no zero-point terms. A learned potential proposed the structures, r²SCAN+rVV10 converged them, and any other method is a single point on those. This sort of step hasn't been checked against measurements on surfaces. RPBE has no dispersion term, so can put a state that dispersion binds, as it does a large adsorbed molecule, far too high. The methods' agreement is therefore also counted without it. A search with twice the effort and another seed led DFT to a highest saddle or a product over 0.1 eV lower in 8 of 28 repeated cases (by up to 1.19 eV), and to another sort of outcome in 3. On bare oxides alone, it found a lower one in 4 of 7. Products in which the halogen has also taken the site of one of the surface's O weren't sought, so the series leave out the few that turned up. "], "agreement": {"margin": 0.03, "all methods but RPBE": {"on_each_pair's_order": {"agree": 3, "disagree": 0}}, "all methods": {"on_each_pair's_order": {"agree": 3, "disagree": 0}}, "HSE06-D3(BJ) against r²SCAN+rVV10": {"on_each_pair's_order": {"agree": 3, "disagree": 0}, "mean_difference": 0.13, "mean_absolute_difference_as_percent_of_the_mean_size": 5.3}, "rev-vdW-DF2 against r²SCAN+rVV10": {"on_each_pair's_order": {"agree": 3, "disagree": 0}, "mean_difference": 0.333, "mean_absolute_difference_as_percent_of_the_mean_size": 13.7}, "ωB97M-V against r²SCAN+rVV10": {"on_each_pair's_order": {"agree": 1, "disagree": 0}, "mean_difference": 0.135, "mean_absolute_difference_as_percent_of_the_mean_size": 3.9}, "RPBE against r²SCAN+rVV10": {"on_each_pair's_order": {"agree": 3, "disagree": 0}, "mean_difference": 1.16, "mean_absolute_difference_as_percent_of_the_mean_size": 47.5}}}, {"quantity": "the reaction energy, in eV"}]}